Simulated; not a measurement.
{"material": "P2/c InNbO₄(110) on F-43m InAs(110)", "family": "junctions of semiconductors and insulators", "design": {"substrate": "InAs", "film": "InNbO4", "fit": 1}, "method": "One abrupt interface between two stoichiometric slabs in vacuum, at 0 K, with the film strained to the substrate. Indices are on the axes of each space group's standard setting. Each crystal was relaxed beforehand in r²SCAN+rVV10 in VASP. The learned potential PET-MAD ranked its faces and endings, and with D3 chose the arrangement, and but for magnetic metals and some other magnets set the film's thinning and inner displacements and each slab's far face, which DFT holds as they are. r²SCAN+rVV10 in our DFT code (PAW, 480 eV, dipole correction) relaxed up to 6 Å on each side of the interface, and the same atoms of each slab alone, for up to three pairs of endings. The values are those of the pair with the highest work of separation less the cost of its two cuts, which is the potential's less what the bare slabs gain in DFT. Band edges are those of the unstrained bulk crystals in HSE06, plus any spin–orbit shift from r²SCAN in VASP, lined up by the atoms' potentials in each slab's middle, and followed to the interface along any field there.", "check_against_measurements": {"summary": "The valence offsets were compared with published measurements on 103 pairs, whatever face was measured, and the conduction offsets on 40, many of them derived from measured gaps. They were 0.91 and 0.93 eV off (root mean square). Half of the valence offsets were within 0.38 eV, but 19 missed by over 1 eV, and the worst by 3.9 eV. Sorted afterwards, those with a face that is said to be made neutral by a partly filled plane, or with a warning of a field, did no better than predicting no change, and those with a gap of over 6 eV were about 1.2 eV off. The work and the dipole are unchecked. About a fifth of the library was added after this comparison: most of its magnets, ordered alloys and semimetals, every crystal of over 24 atoms, and those with Pr, Nd or a noble gas.", "properties": {"valence offset": {"bar": "missed, with a mean error in a change of 0.92 eV, against a bar of 0.35 and 1.76 for predicting no change", "least_change_taken_as_resolved": "0.95 eV"}, "conduction offset": {"bar": "missed, with a mean error in a change of 0.70 eV, against a bar of 0.35 and 1.42 for predicting no change", "least_change_taken_as_resolved": "0.95 eV"}}}, "known_limit": "Our DFT code often warns that a k-mesh, which is shifted off Γ, lacks the crystal's symmetry. For 107 bulk crystals with that warning, the HSE06 gaps were within 0.1 eV of VASP's. Its effect on the slabs is untested.", "warnings": ["Nothing tests how far the two crystals would react in time, or whether this interface could be grown. Other faces, endings or oxygen contents can give very different values."], "caution": "Some of these results are doubtful; see the notes after them.", "substrate": {"formula": "InAs", "space_group": "F-43m", "lattice_lengths_A": [6.088, 6.088, 6.088], "face": "(110)", "cells_in_the_ending": 1, "outer_planes_before_relaxing": "InAs, InAs at 2.2 Å", "on_the_relaxed_bare_face": "each element's outermost atom lies at a depth of 0.0 Å for As and 0.7 Å for In", "hse06_gap_eV": 0.29, "r2scan_rvv10_gap_without_spin_orbit_coupling_eV": 0.12, "spin_orbit_coupling_included": true, "bare_ionisation_energy_eV": 5.13, "bare_electron_affinity_eV": 4.84}, "film": {"formula": "InNbO4", "space_group": "P2/c", "lattice_lengths_A": [4.849, 5.783, 5.146], "face": "(110)", "cells_in_the_ending": 1, "outer_planes_before_relaxing": "InNbO₂, O₂ at 0.8 Å, O₂ at 2.0 Å, InNbO₂ at 2.7 Å", "on_the_relaxed_bare_face": "each element's outermost atom lies at a depth of 0.0 Å for O, 0.7 Å for In and 0.7 Å for Nb", "note": "The lattice lengths are the unstrained crystal's, and the bare levels the strained film's.", "hse06_gap_eV": 4.87, "r2scan_rvv10_gap_without_spin_orbit_coupling_eV": 3.82, "spin_orbit_coupling_included": true, "bare_ionisation_energy_eV": 8.15, "bare_electron_affinity_eV": 3.28}, "fit": "2 cells of InNbO₄(110) on 3 of InAs(110), with [1-10] along [1-1-2], in 78.6 Å² and 186 atoms; the film is strained by +2.5% and −1.3% in the plane and −0.4% along its normal", "values": {"valence_offset_eV": -2.86, "conduction_offset_eV": 1.72, "work_of_separation_J_per_m2": 0.62, "shortest_distance_across_A": 2.06, "interface_dipole_eV": 0.16, "alignment": "straddling (type I), with the lower conduction edge in InAs and the higher valence edge in InAs"}, "standard_errors": {}, "definitions": {"valence_offset_eV": "The film's valence edge less the substrate's.", "conduction_offset_eV": "The film's conduction edge less the substrate's.", "work_of_separation_J_per_m2": "The energy to part the interface into two relaxed slabs, with the film still strained.", "shortest_distance_across_A": "The shortest distance between an atom of the substrate and one of the film.", "interface_dipole_eV": "How far joining raises the film's levels against the substrate's, from where a common vacuum level puts them."}, "search": ["the learned potential PET-MAD, with D3's dispersion, relaxed 32 placings, and has a work of separation of 0.56 J/m² for this one", "InAs ends, before relaxing and in one cell of its face, in InAs, InAs at 2.2 Å", "InNbO₄ ends, before relaxing and in one cell of its face, in InNbO₂, O₂ at 0.8 Å, O₂ at 2.0 Å, InNbO₂ at 2.7 Å"], "other_endings": [], "bonding": "shortest distance across 2.06 Å (O–In, the film's atom first); contacts within 1.17 times their covalent radii and 0.7 Å of both atoms' shortest: O–In 2.5 per nm² at 2.06–2.24 Å, In–As 1.3 per nm² at 2.64 Å, Nb–As 1.3 per nm² at 2.97 Å", "structure": {"cell_A": [[4.305, 6.088, 0.0], [-8.609, 6.088, 0.0], [0.0, 0.0, 56.0]], "symbols": "In As In As In As In As In As In As In As In As In As In As In As In As In As In As In As In As In As In As In As In As In As In As In As In As In As In As In As In As In As In As In As In As In As O O Nb In O O O O In Nb O O O O Nb In O O O O In Nb O O O O Nb In O O O O In Nb O O O O Nb In O O O O In Nb O O O O Nb In O O O O In Nb O O O O Nb In O O O O In Nb O O O O Nb In O O O O In Nb O O O O Nb In O O O O In Nb O O O O Nb In O O O O In Nb O O O O Nb In O O O O In Nb O O", "substrate_atoms": 66, "positions_from_the_learned_potential_A": [[-4.3, 6.52, 7.63], [-2.15, 7.81, 6.9], [-2.14, 9.12, 9.21], [-4.3, 10.64, 9.34], [-4.3, 6.11, 11.49], [-2.15, 7.64, 11.43], [-2.15, 9.13, 13.6], [-4.3, 10.65, 13.6], [-4.3, 6.09, 15.76], [-2.15, 7.61, 15.76], [-2.15, 9.13, 17.91], [-4.3, 4.57, 17.91], [-4.3, 6.09, 20.06], [-2.15, 7.61, 20.06], [-2.15, 9.13, 22.21], [-4.3, 10.65, 22.21], [-4.3, 6.12, 24.33], [-2.16, 7.66, 24.43], [-2.14, 9.21, 26.63], [-4.34, 10.63, 26.55], [-4.46, 6.23, 28.4], [-2.15, 7.49, 28.7], [0.0, 0.43, 7.63], [-6.45, 7.81, 6.9], [-6.45, 9.12, 9.21], [0.01, 4.55, 9.34], [0.0, 0.02, 11.49], [-6.45, 7.64, 11.43], [-6.46, 9.13, 13.6], [0.0, 4.57, 13.6], [-4.3, 12.18, 15.76], [-6.46, 7.61, 15.76], [2.15, 3.04, 17.91], [-4.3, 10.65, 17.91], [0.0, 0.0, 20.06], [-6.46, 7.61, 20.06], [2.15, 3.04, 22.21], [0.0, 4.57, 22.21], [-4.3, 12.16, 24.38], [-6.47, 7.61, 24.35], [2.14, 3.03, 26.5], [-0.02, 4.52, 26.4], [-0.09, 0.31, 28.4], [-6.5, 7.75, 28.68], [0.0, 6.52, 7.63], [-2.15, 1.72, 6.9], [-2.14, 3.03, 9.21], [-4.3, 4.55, 9.34], [0.0, 6.11, 11.49], [-2.15, 1.55, 11.43], [-2.15, 3.04, 13.6], [-4.3, 4.57, 13.6], [-0.0, 6.09, 15.76], [2.15, 7.61, 15.76], [-2.15, 3.04, 17.91], [-0.0, 4.57, 17.91], [0.0, 6.09, 20.06], [2.15, 7.61, 20.06], [-2.15, 3.04, 22.21], [-4.3, 4.57, 22.21], [-0.02, 6.13, 24.31], [-2.14, 1.52, 24.36], [-2.17, 2.99, 26.55], [-4.28, 4.56, 26.43], [0.14, 6.4, 28.15], [-2.19, 1.78, 28.85], [-5.62, 5.81, 49.03], [-4.03, 8.94, 49.1], [-5.04, 7.51, 48.36], [-2.62, 10.37, 48.43], [-2.36, 5.14, 47.94], [-1.44, 8.79, 47.82], [-4.13, 7.22, 46.76], [-3.3, 11.26, 46.66], [-3.1, 5.45, 46.03], [-0.9, 8.46, 46.11], [-1.25, 6.62, 45.85], [-4.94, 4.48, 45.83], [-2.48, 9.12, 45.05], [-6.2, 7.0, 45.0], [-6.5, 5.15, 44.78], [-4.36, 8.24, 44.77], [0.22, 8.38, 44.25], [-3.44, 6.39, 44.09], [-5.8, 4.82, 43.07], [-5.13, 8.9, 42.92], [-0.58, 9.04, 42.4], [-2.73, 6.01, 42.4], [-3.05, 4.16, 42.18], [-2.45, 8.11, 42.15], [-4.29, 6.68, 41.33], [-3.68, 10.63, 41.3], [-4.01, 8.79, 41.08], [-6.16, 5.76, 41.07], [-1.61, 5.9, 40.56], [-5.24, 3.89, 40.4], [-3.31, 8.43, 39.37], [-6.95, 6.41, 39.22], [-2.4, 6.56, 38.7], [-4.55, 3.53, 38.69], [-0.57, 7.77, 38.48], [-4.27, 5.63, 38.45], [-1.8, 10.29, 37.63], [-5.5, 8.15, 37.6], [-5.82, 6.3, 37.38], [-3.67, 9.36, 37.37], [-3.43, 3.42, 36.86], [-2.76, 7.49, 36.7], [-5.1, 5.93, 35.7], [-4.46, 10.02, 35.52], [-4.19, 4.06, 35.05], [-2.06, 7.13, 35.0], [-2.35, 5.29, 34.79], [-1.78, 9.26, 34.78], [-3.6, 7.8, 33.93], [-7.33, 5.72, 33.89], [-3.28, 9.93, 33.69], [-5.46, 6.86, 33.79], [-0.99, 7.09, 33.1], [-4.6, 5.01, 33.14], [-2.72, 9.55, 31.99], [-6.1, 7.4, 31.89], [-1.68, 7.89, 31.27], [-3.65, 4.4, 31.61], [0.11, 8.86, 31.01], [-4.09, 5.59, 30.32], [-1.31, 2.77, 49.03], [0.27, 5.9, 49.1], [-0.74, 4.47, 48.36], [1.69, 7.32, 48.43], [-6.66, 8.18, 47.94], [2.87, 5.75, 47.82], [0.18, 4.17, 46.76], [1.01, 8.22, 46.66], [1.2, 2.41, 46.03], [3.41, 5.42, 46.11], [-5.55, 9.66, 45.85], [-0.63, 1.44, 45.83], [1.82, 6.08, 45.05], [-1.9, 3.96, 45.0], [-2.2, 2.1, 44.78], [-0.06, 5.19, 44.77], [-4.08, 11.42, 44.25], [0.86, 3.34, 44.09], [-1.49, 1.78, 43.07], [-0.82, 5.85, 42.92], [3.73, 6.0, 42.4], [1.58, 2.96, 42.4], [-7.36, 7.21, 42.18], [1.86, 5.07, 42.15], [0.02, 3.64, 41.33], [0.63, 7.59, 41.3], [0.3, 5.74, 41.08], [-1.85, 2.71, 41.07], [-5.91, 8.94, 40.56], [-0.94, 0.84, 40.4], [0.99, 5.38, 39.37], [-2.64, 3.37, 39.22], [1.91, 3.51, 38.7], [-0.24, 0.48, 38.69], [-4.87, 10.81, 38.48], [0.04, 2.59, 38.45], [2.5, 7.24, 37.63], [-1.19, 5.11, 37.6], [-1.52, 3.26, 37.38], [0.63, 6.32, 37.37], [-7.73, 6.46, 36.86], [1.55, 4.45, 36.7], [-0.84, 2.89, 35.65], [-0.15, 7.0, 35.51], [0.1, 1.05, 35.0], [2.26, 4.13, 35.0], [-6.69, 8.37, 34.77], [2.53, 6.26, 34.7], [0.72, 4.8, 33.93], [-3.02, 2.72, 33.79], [0.93, 6.92, 33.64], [-1.12, 3.85, 33.67], [-5.21, 10.14, 33.15], [-0.15, 2.05, 32.87], [1.55, 6.59, 31.97], [-1.82, 4.52, 31.83], [2.77, 5.04, 31.47], [0.92, 1.88, 31.33], [-0.03, 0.13, 30.62], [1.3, 3.67, 30.92]], "relaxed_positions_A": [[-4.3, 6.52, 7.63], [-2.15, 7.81, 6.9], [-2.14, 9.12, 9.21], [-4.3, 10.64, 9.34], [-4.3, 6.11, 11.49], [-2.15, 7.64, 11.43], [-2.15, 9.13, 13.6], [-4.3, 10.65, 13.6], [-4.3, 6.09, 15.76], [-2.15, 7.61, 15.76], [-2.15, 9.13, 17.91], [-4.3, 4.57, 17.91], [-4.3, 6.09, 20.06], [-2.15, 7.61, 20.06], [-2.15, 9.13, 22.21], [-4.3, 10.65, 22.21], [-4.3, 6.11, 24.33], [-2.16, 7.66, 24.44], [-2.12, 9.2, 26.63], [-4.32, 10.64, 26.56], [-4.43, 6.25, 28.4], [-2.12, 7.49, 28.71], [0.0, 0.43, 7.63], [-6.45, 7.81, 6.9], [-6.45, 9.12, 9.21], [0.01, 4.55, 9.34], [0.0, 0.02, 11.49], [-6.45, 7.64, 11.43], [-6.46, 9.13, 13.6], [0.0, 4.57, 13.6], [-4.3, 12.18, 15.76], [-6.46, 7.61, 15.76], [2.15, 3.04, 17.91], [-4.3, 10.65, 17.91], [0.0, 0.0, 20.06], [-6.46, 7.61, 20.06], [2.15, 3.04, 22.21], [0.0, 4.57, 22.21], [-4.29, 12.15, 24.38], [-6.46, 7.6, 24.34], [2.14, 3.04, 26.48], [-0.01, 4.53, 26.42], [-0.05, 0.35, 28.39], [-6.47, 7.79, 28.68], [0.0, 6.52, 7.63], [-2.15, 1.72, 6.9], [-2.14, 3.03, 9.21], [-4.3, 4.55, 9.34], [0.0, 6.11, 11.49], [-2.15, 1.55, 11.43], [-2.15, 3.04, 13.6], [-4.3, 4.57, 13.6], [0.0, 6.09, 15.76], [2.15, 7.61, 15.76], [-2.15, 3.04, 17.91], [0.0, 4.57, 17.91], [0.0, 6.09, 20.06], [2.15, 7.61, 20.06], [-2.15, 3.04, 22.21], [-4.3, 4.57, 22.21], [-0.02, 6.13, 24.32], [-2.13, 1.52, 24.35], [-2.16, 2.98, 26.55], [-4.27, 4.56, 26.44], [0.19, 6.37, 28.22], [-2.16, 1.81, 28.89], [-5.61, 5.82, 49.05], [-4.03, 8.95, 49.11], [-5.04, 7.52, 48.37], [-2.61, 10.38, 48.45], [-2.35, 5.15, 47.96], [-1.43, 8.8, 47.83], [-4.12, 7.22, 46.77], [-3.29, 11.27, 46.68], [-3.1, 5.46, 46.04], [-0.89, 8.47, 46.12], [-1.24, 6.63, 45.86], [-4.93, 4.49, 45.85], [-2.48, 9.13, 45.07], [-6.2, 7.01, 45.02], [-6.5, 5.16, 44.8], [-4.36, 8.24, 44.78], [0.23, 8.38, 44.26], [-3.44, 6.39, 44.11], [-5.79, 4.83, 43.08], [-5.12, 8.9, 42.93], [-0.57, 9.05, 42.42], [-2.72, 6.01, 42.41], [-3.05, 4.17, 42.19], [-2.44, 8.12, 42.16], [-4.28, 6.69, 41.34], [-3.67, 10.64, 41.31], [-4.0, 8.79, 41.09], [-6.15, 5.76, 41.08], [-1.61, 5.91, 40.57], [-5.24, 3.89, 40.42], [-3.31, 8.43, 39.38], [-6.94, 6.42, 39.23], [-2.39, 6.56, 38.72], [-4.54, 3.53, 38.71], [-0.56, 7.77, 38.49], [-4.26, 5.64, 38.46], [-1.8, 10.29, 37.64], [-5.49, 8.16, 37.61], [-5.82, 6.31, 37.39], [-3.67, 9.37, 37.38], [-3.42, 3.42, 36.87], [-2.75, 7.5, 36.72], [-5.1, 5.94, 35.71], [-4.46, 10.03, 35.53], [-4.19, 4.07, 35.05], [-2.06, 7.14, 35.01], [-2.35, 5.3, 34.81], [-1.79, 9.27, 34.79], [-3.6, 7.8, 33.94], [-7.33, 5.71, 33.91], [-3.29, 9.94, 33.69], [-5.46, 6.86, 33.8], [-0.98, 7.09, 33.12], [-4.61, 5.01, 33.13], [-2.73, 9.55, 31.99], [-6.14, 7.43, 31.92], [-1.7, 7.87, 31.29], [-3.68, 4.39, 31.6], [0.09, 8.85, 31.0], [-4.13, 5.6, 30.33], [-1.31, 2.78, 49.05], [0.28, 5.91, 49.11], [-0.73, 4.47, 48.37], [1.69, 7.33, 48.45], [-6.66, 8.19, 47.96], [2.87, 5.75, 47.83], [0.18, 4.18, 46.77], [1.01, 8.23, 46.68], [1.21, 2.41, 46.04], [3.41, 5.42, 46.12], [-5.55, 9.67, 45.86], [-0.63, 1.44, 45.85], [1.82, 6.09, 45.07], [-1.89, 3.96, 45.02], [-2.19, 2.11, 44.8], [-0.05, 5.2, 44.78], [-4.08, 11.43, 44.26], [0.87, 3.35, 44.11], [-1.49, 1.79, 43.08], [-0.82, 5.86, 42.93], [3.73, 6.0, 42.42], [1.58, 2.97, 42.41], [-7.35, 7.21, 42.19], [1.86, 5.08, 42.16], [0.02, 3.64, 41.34], [0.63, 7.6, 41.31], [0.3, 5.75, 41.09], [-1.85, 2.72, 41.08], [-5.91, 8.95, 40.57], [-0.93, 0.85, 40.42], [1.0, 5.39, 39.38], [-2.64, 3.38, 39.23], [1.91, 3.52, 38.72], [-0.24, 0.49, 38.71], [-4.87, 10.82, 38.49], [0.04, 2.6, 38.46], [2.51, 7.25, 37.64], [-1.19, 5.11, 37.61], [-1.52, 3.27, 37.39], [0.64, 6.32, 37.38], [-7.73, 6.47, 36.87], [1.55, 4.45, 36.72], [-0.84, 2.91, 35.66], [-0.15, 7.02, 35.52], [0.1, 1.06, 35.0], [2.26, 4.14, 35.0], [-6.69, 8.37, 34.79], [2.52, 6.26, 34.73], [0.71, 4.8, 33.94], [-3.03, 2.72, 33.79], [0.94, 6.92, 33.65], [-1.13, 3.86, 33.67], [-5.22, 10.15, 33.16], [-0.16, 2.04, 32.91], [1.56, 6.56, 31.98], [-1.84, 4.53, 31.83], [2.76, 5.0, 31.42], [0.88, 1.87, 31.35], [-0.04, 0.14, 30.62], [1.24, 3.66, 30.91]], "largest_force_eV_per_A": 0.067}, "notes_on_the_results": {"warnings": ["r²SCAN all but closes InAs's gap, so its edges are less sure.", "The joined cell has rearranged, moving an atom of O in InNbO₄ by 1.5 Å, and another search could end elsewhere.", "The crystals have begun to react or mix, and the values include that. These atoms have lost at least half of their shortest bonds to their own crystal, and are bonded to the other: 1 O of InNbO₄ (from In to In)."]}, "run_times": ["structure search with the learned potential PET-MAD and D3 (186 atoms): 397 s on 16 vCPUs (AMD EPYC).", "r²SCAN+rVV10 potentials and edges of a bulk crystal in our DFT code, 2 runs (2 to 12 atoms): 4 to 7 s each on 16 vCPUs (AMD EPYC).", "HSE06 band edges of a bulk crystal in our DFT code, 2 runs (2 to 12 atoms): 6 to 10 s each on 16 vCPUs (AMD EPYC).", "r²SCAN+rVV10 relaxation of a slab in our DFT code, 3 runs (66 to 186 atoms): 38 to 492 s each on 16 vCPUs (AMD EPYC, Intel Xeon).", "r²SCAN+rVV10 single point of a slab in our DFT code, 3 runs (66 to 186 atoms): 31 to 216 s each on 16 vCPUs (AMD EPYC)."]}